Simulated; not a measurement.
{"series": "added HX (8.1 per nm², or 4/3 for each (1×1) cell of the unreconstructed face), on GaN(10-10), with one NH₂ on each top Ga and one H on each top N", "what_changes": "the halogen X", "about": "These values are gathered from the members' own records, and the series may have further members that aren't given here. A pair of members is compared in the methods that have both. The methods disagree on it if two put it in opposite orders, each by more than any stated margin, and it's otherwise too close to tell if one is within that margin. Signs are counted likewise. A percentage is null where the mean size is within the margin. Agreement between methods doesn't show that they're right.", "quantities": [{"quantity": "the mean energy of HX(g) → HX(surface, split or whole), in eV", "methods_and_checks": ["r²SCAN+rVV10, on the lowest structures that a search on learned potentials and DFT's relaxations found. A mean or a change counts from the starting surface. RPBE, rev-vdW-DF2 and HSE06 are single points on the r²SCAN+rVV10 structures and lattice, and of those only rev-vdW-DF2 has dispersion. The cell keeps the untreated lattice, so a modified layer can be strained. Energies have no zero-point, thermal or spin–orbit terms, and none is a barrier. These values haven't been checked against measurements."], "members": [{"member": "F", "note": "Back bonds broken in the cell: 6 (2 of them to the starting surface's bridging OH, NHₓ or F). Added atoms that lie beneath a neighbour, other than H on N, O or a halogen: 4. Atoms other than H, N, O, S and halogens that lie over 1.2 Å from the starting places that they best match: 2 Ga (up to 4.8 Å; 2 lifted by over 1.5 Å, and at most 3.3). Still whole: 0 of the 8 HF. New bonds to the starting surface's terminal groups aren't counted, though those can take part. Formed, and still on the surface: 4 NH₃ (4 bonded to an atom of the surface).", "r²SCAN+rVV10": -1.41, "RPBE": -1.04, "rev-vdW-DF2": -1.25, "HSE06": -1.21}, {"member": "Cl", "note": "Back bonds broken in the cell: 6 (2 of them to the starting surface's bridging OH, NHₓ or F). Added atoms that lie beneath a neighbour, other than H on N, O or a halogen: 4. Atoms other than H, N, O, S and halogens that lie over 1.2 Å from the starting places that they best match: 2 Ga (up to 4.7 Å; 2 lifted by over 1.5 Å, and at most 3.6). Still whole: 0 of the 8 HCl. New bonds to the starting surface's terminal groups aren't counted, though those can take part. Formed, and still on the surface: 4 NH₃ (4 bonded to an atom of the surface).", "r²SCAN+rVV10": -1.53, "RPBE": -1.0, "rev-vdW-DF2": -1.39, "HSE06": -1.3}], "agreement": {"margin": 0.03, "all methods": {"on_each_member's_sign": {"agree": 2, "disagree": 0}, "on_each_pair's_order": {"agree": 0, "disagree": 1}}, "RPBE against r²SCAN+rVV10": {"on_each_member's_sign": {"agree": 2, "disagree": 0}, "on_each_pair's_order": {"agree": 0, "disagree": 1}, "mean_difference": 0.45, "mean_absolute_difference_as_percent_of_the_mean_size": 30.6, "mean_absolute_difference_in_changes_between_members_as_percent_of_their_mean_size": 133.3}, "rev-vdW-DF2 against r²SCAN+rVV10": {"on_each_member's_sign": {"agree": 2, "disagree": 0}, "on_each_pair's_order": {"agree": 1, "disagree": 0}, "mean_difference": 0.15, "mean_absolute_difference_as_percent_of_the_mean_size": 10.2, "mean_absolute_difference_in_changes_between_members_as_percent_of_their_mean_size": 16.7}, "HSE06 against r²SCAN+rVV10": {"on_each_member's_sign": {"agree": 2, "disagree": 0}, "on_each_pair's_order": {"agree": 1, "disagree": 0}, "mean_difference": 0.215, "mean_absolute_difference_as_percent_of_the_mean_size": 14.6, "mean_absolute_difference_in_changes_between_members_as_percent_of_their_mean_size": 25.0}}}, {"quantity": "the rise of the vacuum level over the slab's inside, in eV", "methods_and_checks": ["r²SCAN+rVV10, on the lowest structures that a search on learned potentials and DFT's relaxations found. A mean or a change counts from the starting surface. RPBE, rev-vdW-DF2 and HSE06 are single points on the r²SCAN+rVV10 structures and lattice, and of those only rev-vdW-DF2 has dispersion. The cell keeps the untreated lattice, so a modified layer can be strained. Energies have no zero-point, thermal or spin–orbit terms, and none is a barrier. These values haven't been checked against measurements. A rebuilt layer's shift of levels depends on the structure that its search ended in, which all the methods share. In 76 such layers a second search moved it by a mean 22% (0.24 eV) in r²SCAN+rVV10, and by up to 2 eV, with a change of sign. It moved 78 plain overlayers' shifts by a mean 4%, and seven of those by 0.05 to 0.5 eV."], "members": [{"member": "F", "r²SCAN+rVV10": -0.27, "RPBE": -0.25, "rev-vdW-DF2": -0.25, "HSE06": -0.25}, {"member": "Cl", "r²SCAN+rVV10": 1.0, "RPBE": 0.99, "rev-vdW-DF2": 0.97, "HSE06": 1.02}], "agreement": {"margin": 0.03, "all methods": {"on_each_member's_sign": {"agree": 2, "disagree": 0}, "on_each_pair's_order": {"agree": 1, "disagree": 0}}, "RPBE against r²SCAN+rVV10": {"on_each_member's_sign": {"agree": 2, "disagree": 0}, "on_each_pair's_order": {"agree": 1, "disagree": 0}, "mean_difference": 0.005, "mean_absolute_difference_as_percent_of_the_mean_size": 2.4, "mean_absolute_difference_in_changes_between_members_as_percent_of_their_mean_size": 2.4}, "rev-vdW-DF2 against r²SCAN+rVV10": {"on_each_member's_sign": {"agree": 2, "disagree": 0}, "on_each_pair's_order": {"agree": 1, "disagree": 0}, "mean_difference": -0.005, "mean_absolute_difference_as_percent_of_the_mean_size": 3.9, "mean_absolute_difference_in_changes_between_members_as_percent_of_their_mean_size": 3.9}, "HSE06 against r²SCAN+rVV10": {"on_each_member's_sign": {"agree": 2, "disagree": 0}, "on_each_pair's_order": {"agree": 1, "disagree": 0}, "mean_difference": 0.02, "mean_absolute_difference_as_percent_of_the_mean_size": 3.1, "mean_absolute_difference_in_changes_between_members_as_percent_of_their_mean_size": 0.0}}}, {"quantity": "the energy to take off GaX₃(g), in eV", "methods_and_checks": ["r²SCAN+rVV10. Each value is one local removal from the lowest structure that a search found, with ligands from within 5 Å. What stays behind was only relaxed, so a value is an upper bound, and can jump by several eV between members with the atom that was within reach and how well its hole heals. All the methods share those structures, so their agreement doesn't make such a jump a trend in etching. None has been checked against a measurement. RPBE, rev-vdW-DF2 and HSE06 are single points on the r²SCAN+rVV10 structures and lattice, and of those only rev-vdW-DF2 has dispersion. The cell keeps the untreated lattice, so a modified layer can be strained. Energies have no zero-point, thermal or spin–orbit terms, and none is a barrier."], "members": [{"member": "F", "note": "Bonds cut: 3 Ga–N. It had 3 of its 3 ligands already.", "r²SCAN+rVV10": 4.71, "RPBE": 2.85, "rev-vdW-DF2": 4.15, "HSE06": 3.82}, {"member": "Cl", "note": "Bonds cut: 3 Ga–N. It had 3 of its 3 ligands already.", "r²SCAN+rVV10": 3.62, "RPBE": 1.19, "rev-vdW-DF2": 3.14, "HSE06": 2.5}], "agreement": {"margin": 0.03, "all methods": {"on_each_member's_sign": {"agree": 2, "disagree": 0}, "on_each_pair's_order": {"agree": 1, "disagree": 0}}, "RPBE against r²SCAN+rVV10": {"on_each_member's_sign": {"agree": 2, "disagree": 0}, "on_each_pair's_order": {"agree": 1, "disagree": 0}, "mean_difference": -2.15, "mean_absolute_difference_as_percent_of_the_mean_size": 51.5, "mean_absolute_difference_in_changes_between_members_as_percent_of_their_mean_size": 52.3}, "rev-vdW-DF2 against r²SCAN+rVV10": {"on_each_member's_sign": {"agree": 2, "disagree": 0}, "on_each_pair's_order": {"agree": 1, "disagree": 0}, "mean_difference": -0.52, "mean_absolute_difference_as_percent_of_the_mean_size": 12.5, "mean_absolute_difference_in_changes_between_members_as_percent_of_their_mean_size": 7.3}, "HSE06 against r²SCAN+rVV10": {"on_each_member's_sign": {"agree": 2, "disagree": 0}, "on_each_pair's_order": {"agree": 1, "disagree": 0}, "mean_difference": -1.01, "mean_absolute_difference_as_percent_of_the_mean_size": 24.1, "mean_absolute_difference_in_changes_between_members_as_percent_of_their_mean_size": 21.1}}}, {"quantity": "the energy to take off NH₃(g), in eV", "methods_and_checks": ["r²SCAN+rVV10. Each value is one local removal from the lowest structure that a search found, with ligands from within 5 Å. What stays behind was only relaxed, so a value is an upper bound, and can jump by several eV between members with the atom that was within reach and how well its hole heals. All the methods share those structures, so their agreement doesn't make such a jump a trend in etching. None has been checked against a measurement. RPBE, rev-vdW-DF2 and HSE06 are single points on the r²SCAN+rVV10 structures and lattice, and of those only rev-vdW-DF2 has dispersion. The cell keeps the untreated lattice, so a modified layer can be strained. Energies have no zero-point, thermal or spin–orbit terms, and none is a barrier."], "members": [{"member": "F", "note": "Bonds cut: 1 Ga–N. It had 3 of its 3 ligands already. With the rest in its lowest known form it would be 0.87 eV in r²SCAN+rVV10.", "r²SCAN+rVV10": 1.06, "RPBE": 0.55, "rev-vdW-DF2": 0.94, "HSE06": 0.8}, {"member": "Cl", "note": "Bonds cut: 1 Ga–N. It had 3 of its 3 ligands already. With the rest in its lowest known form it would be 1.11 eV in r²SCAN+rVV10.", "r²SCAN+rVV10": 1.26, "RPBE": 0.5, "rev-vdW-DF2": 1.12, "HSE06": 0.92}], "agreement": {"margin": 0.03, "all methods": {"on_each_member's_sign": {"agree": 2, "disagree": 0}, "on_each_pair's_order": {"agree": 0, "disagree": 1}}, "RPBE against r²SCAN+rVV10": {"on_each_member's_sign": {"agree": 2, "disagree": 0}, "on_each_pair's_order": {"agree": 0, "disagree": 1}, "mean_difference": -0.635, "mean_absolute_difference_as_percent_of_the_mean_size": 54.7, "mean_absolute_difference_in_changes_between_members_as_percent_of_their_mean_size": 125.0}, "rev-vdW-DF2 against r²SCAN+rVV10": {"on_each_member's_sign": {"agree": 2, "disagree": 0}, "on_each_pair's_order": {"agree": 1, "disagree": 0}, "mean_difference": -0.13, "mean_absolute_difference_as_percent_of_the_mean_size": 11.2, "mean_absolute_difference_in_changes_between_members_as_percent_of_their_mean_size": 10.0}, "HSE06 against r²SCAN+rVV10": {"on_each_member's_sign": {"agree": 2, "disagree": 0}, "on_each_pair's_order": {"agree": 1, "disagree": 0}, "mean_difference": -0.3, "mean_absolute_difference_as_percent_of_the_mean_size": 25.9, "mean_absolute_difference_in_changes_between_members_as_percent_of_their_mean_size": 40.0}}}]}